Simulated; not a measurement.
{"formula": "Ba2Cu3F12", "space_group": "P-1", "property": "a calculation that gave no result", "of": {"calculation": "an absorption spectrum", "settings": {"gap": "HSE06", "wavelength": 589, "thickness": 500}}, "method": {"name": "an absorption spectrum, for the crystal as relaxed in r²SCAN", "program": "dft"}, "notes": ["The remaining notes are on the crystal's structure and ground state.", "r²SCAN can choose the wrong magnetic order, or give one to a crystal that really has none."], "caution": "The crystal's structure or ground state is in some doubt; see the notes after the results.", "structure": {"cell": {"a": 5.268, "b": 6.831, "c": 7.389, "alpha": 64.28, "beta": 71.01, "gamma": 73.35}, "sites": [["Ba", "2i", 0.2093, 0.2943, 0.2581], ["Cu", "1a", 0, 0, 0], ["Cu", "2i", 0.44, 0.7227, 0.337], ["F", "2i", 0.0503, 0.7179, 1.0001], ["F", "2i", 0.1066, 0.8861, 0.2586], ["F", "2i", 0.254, 0.4637, 0.5418], ["F", "2i", 0.3771, 0.0311, 0.8401], ["F", "2i", 0.3206, 0.8453, 0.5389], ["F", "2i", 0.4686, 0.4074, 0.8554]], "relaxed_in": "r²SCAN", "starting_structure": "a guess, made by putting other elements into another crystal's structure, and relaxing or resizing it with learned potentials"}, "ground_state": {"method": "r²SCAN", "program": "dft", "energy_above_hull_meV_per_atom": 0, "magnetic_order": "antiferromagnetic"}, "notes_on_the_results": {"notes": ["It was stopped before it finished.", "The remaining notes are on the crystal's structure and ground state.", "Without a U, the gap in r²SCAN of a compound with moments on an open d shell can be several times too narrow."]}, "run_times": {"this_calculation": ["r²SCAN single point with independent-particle optics, unfinished (34 atoms, 120 k-points, 118 empty bands, spin-polarised): 5.0 h on 16 vCPUs (AMD EPYC)."]}}